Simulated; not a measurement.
{"formula": "Ba3Sb2", "space_group": "I-42d", "property": "orbital make-up of the electronic states", "method": {"name": "r²SCAN+rVV10, with Löwdin's projections of the states", "program": "our DFT code", "known_error": "In our tests on 61 crystals, our DFT code and VASP agreed within 0.05 eV on a centre and 1 point on a share nine times in ten, but another choice of orbitals often changes a share by 10 to 60% of itself, and typically moves a centre by 0.1 eV, or by 0.3 for an early metal's d and 0.7 for a metal's p."}, "notes": ["Our DFT code projects the states on free atoms' orbitals, made orthogonal by Löwdin's method, and our own script averages over energy, so counts and shares are approximate.", "A shell's centre is the mean energy of the middle 80% of its filled states, over all its element's atoms, and its marks are the means around their 10% and 90% points. Its count includes its share of the bonds, so a formally empty shell has one too.", "Energies are from the valence-band top, and states are counted down to −17 eV. A shell may have gaps between its marks, so its centre is a mean and needn't be a level. Weight in a distant band can pull a mark far out, and the centre too.", "The shares of the highest filled and the lowest empty state are means over any states that are degenerate with them. Those within 0.3 eV can differ, since a flatter band nearby can outweigh that state.", "The rest of the states lies in shells that aren't named, such as most elements' outer s, or in no orbital, as between the atoms. Most metals' empty p shells aren't projected on, so their neighbours' counts and shares take in part of that weight.", "The empty d shell of Ba is projected on for the shares, and not for the counts.", "The d shell of Ba is wide enough to take in part of the neighbours' states, so its weight in the filled states can be too high.", "These states are calculated without spin–orbit coupling, which would split Ba 5p and Sb 5p, and could mix or swap the make-up of the band edges.", "The remaining notes are on the crystal's structure and ground state.", "The ground state's band edges weren't searched for again with spin–orbit coupling, so its gap with that may be too wide. The ground state's two gaps alone don't show whether spin–orbit coupling has inverted the bands.", "With spin–orbit coupling a gap in r²SCAN+rVV10 is usually too narrow, unless the bands are inverted, so it needn't be nearer the real one than the gap without."], "caution": "The crystal's structure or ground state is in some doubt; see the notes after the results.", "values": {"filled_shells": {"Ba 5p": {"electrons_per_atom": 6.0, "centre_eV": -13.56, "lower_mark_eV": -13.9, "upper_mark_eV": -13.3}, "Sb 5s": {"electrons_per_atom": 1.8, "centre_eV": -7.78, "lower_mark_eV": -8.1, "upper_mark_eV": -7.6}, "Sb 5p": {"electrons_per_atom": 5.0, "centre_eV": -0.99, "lower_mark_eV": -1.8, "upper_mark_eV": -0.4}}, "shares_within_0.3_eV_of_the_valence_band_top_percent": {"Sb 5p": 74, "Ba 5d": 21, "the rest": 4}, "shares_within_0.3_eV_of_the_conduction_band_bottom_percent": {"Ba 5d": 61, "Sb 5p": 12, "Sb 5s": 2, "the rest": 26}, "shares_of_the_highest_filled_state_percent": {"Sb 5p": 79, "Ba 5d": 17, "the rest": 4}, "shares_of_the_lowest_empty_state_percent": {"Ba 5d": 55, "Sb 5p": 7, "Sb 5s": 5, "the rest": 32}}, "structure": {"cell": {"a": 10.502, "c": 31.499}, "sites": [["Ba", "16e", 0.0685, 0.1814, 0.0663], ["Ba", "16e", 0.0729, 0.1866, 0.3921], ["Ba", "16e", 0.0841, 0.1584, 0.7326], ["Sb", "8c", 0, 0, 0.1654], ["Sb", "8d", 0.3794, 0.25, 0.125], ["Sb", "16e", 0.1403, 0.2425, 0.2885]], "relaxed_in": "r²SCAN+rVV10", "starting_structure": "a guess, made by putting other elements into another crystal's structure, and relaxing or resizing it with learned potentials"}, "ground_state": {"method": "r²SCAN+rVV10", "program": "our DFT code", "energy_above_hull_meV_per_atom": 0, "magnetic_order": "none"}, "notes_on_the_results": {"notes": ["The highest energy at which Ba 5p holds most of the states is −13.22 eV, and the next band begins 4.95 eV above that.", "The remaining notes are on the crystal's structure and ground state.", "In r²SCAN+rVV10, a gap as narrow as this crystal's is often half the real one, or less."]}, "run_times": {"this_property": ["Our DFT code, r²SCAN+rVV10 single point with density of states, 2 runs (40 atoms, 3×3×3 k-mesh, 6×6×6 k-mesh for the density of states): 22 to 23 min each on 16 vCPUs (Intel Xeon).", "Of these, the runs added for the analysis of the shells (methods run: r²SCAN+rVV10) used 6.1 vCPU-hours.", "Of these, the runs added for the analysis of the band edges (methods run: r²SCAN+rVV10) used 5.8 vCPU-hours.", "A calculation may also rest on runs that weren't added for it."]}}